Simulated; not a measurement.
{"material": "Cm InGa₃N₄(010) [wurtzite (11-20)] on Cm AlGa₃N₄(010) [wurtzite (11-20)]", "family": "junctions of semiconductors and insulators", "design": {"substrate": "AlGa3N4", "film": "InGa3N4", "fit": 1}, "method": "One abrupt interface between two stoichiometric slabs in vacuum, at 0 K, with the film strained to the substrate. Indices are on the axes of each space group's standard setting. Each crystal was relaxed beforehand in r²SCAN+rVV10 in VASP. The learned potential PET-MAD ranked its faces and endings, and with D3 chose the arrangement, and but for magnetic metals and some other magnets set the film's thinning and inner displacements and each slab's far face, which DFT holds as they are. r²SCAN+rVV10 in our DFT code (PAW, 480 eV, dipole correction) relaxed up to 6 Å on each side of the interface, and the same atoms of each slab alone, for up to three pairs of endings. The values are those of the pair with the highest work of separation less the cost of its two cuts, which is the potential's less what the bare slabs gain in DFT. Band edges are those of the unstrained bulk crystals in HSE06, plus any spin–orbit shift from r²SCAN in VASP, lined up by the atoms' potentials in each slab's middle, and followed to the interface along any field there.", "check_against_measurements": {"summary": "The valence offsets were compared with published measurements on 103 pairs, whatever face was measured, and the conduction offsets on 40, many of them derived from measured gaps. They were 0.91 and 0.93 eV off (root mean square). Half of the valence offsets were within 0.38 eV, but 19 missed by over 1 eV, and the worst by 3.9 eV. Sorted afterwards, those with a face that is said to be made neutral by a partly filled plane, or with a warning of a field, did no better than predicting no change, and those with a gap of over 6 eV were about 1.2 eV off. The work and the dipole are unchecked. About a fifth of the library was added after this comparison: most of its magnets, ordered alloys and semimetals, every crystal of over 24 atoms, and those with Pr, Nd or a noble gas.", "properties": {"valence offset": {"bar": "missed, with a mean error in a change of 0.92 eV, against a bar of 0.35 and 1.76 for predicting no change", "least_change_taken_as_resolved": "0.95 eV"}, "conduction offset": {"bar": "missed, with a mean error in a change of 0.70 eV, against a bar of 0.35 and 1.42 for predicting no change", "least_change_taken_as_resolved": "0.95 eV"}}}, "known_limit": "Our DFT code often warns that a k-mesh, which is shifted off Γ, lacks the crystal's symmetry. For 107 bulk crystals with that warning, the HSE06 gaps were within 0.1 eV of VASP's. Its effect on the slabs is untested.", "warnings": ["AlGa₃N₄ is a small ordered cell, which stands for a crystal whose mixed atoms are usually disordered. Its gap and band edges may differ from a random one's by a few tenths of an eV.", "InGa₃N₄ is a small ordered cell, which stands for a crystal whose mixed atoms are usually disordered. Its gap and band edges may differ from a random one's by a few tenths of an eV.", "Nothing tests how far the two crystals would react in time, or whether this interface could be grown. Other faces, endings or oxygen contents can give very different values."], "substrate": {"formula": "AlGa3N4", "space_group": "Cm", "lattice_lengths_A": [11.642, 3.161, 5.475], "face": "(010)", "cells_in_the_ending": 1, "outer_planes_before_relaxing": "AlGa₃N₄, AlGa₃N₄ at 1.6 Å", "on_the_relaxed_bare_face": "each element's outermost atom lies at a depth of 0.0 Å for N, 0.2 Å for Ga and 0.3 Å for Al", "hse06_gap_eV": 3.73, "r2scan_rvv10_gap_without_spin_orbit_coupling_eV": 2.87, "spin_orbit_coupling_included": true, "bare_ionisation_energy_eV": 6.68, "bare_electron_affinity_eV": 2.95}, "film": {"formula": "InGa3N4", "space_group": "Cm", "lattice_lengths_A": [12.058, 3.263, 5.677], "face": "(010)", "cells_in_the_ending": 1, "outer_planes_before_relaxing": "InGa₃N₄, InGa₃N₄ at 1.6 Å", "on_the_relaxed_bare_face": "each element's outermost atom lies at a depth of 0.0 Å for N, 0.1 Å for In and 0.4 Å for Ga", "note": "The lattice lengths are the unstrained crystal's, and the bare levels the strained film's.", "hse06_gap_eV": 2.19, "r2scan_rvv10_gap_without_spin_orbit_coupling_eV": 1.36, "spin_orbit_coupling_included": true, "bare_ionisation_energy_eV": 6.05, "bare_electron_affinity_eV": 3.87}, "fit": "1 cell of InGa₃N₄(010) on 1 of AlGa₃N₄(010), with [001] along [001], in 56.3 Å² and 208 atoms; the film is strained by −3.4% and −3.8% in the plane and +3.0% along its normal", "values": {"valence_offset_eV": 0.45, "conduction_offset_eV": -1.1, "work_of_separation_J_per_m2": 4.41, "shortest_distance_across_A": 1.85, "interface_dipole_eV": -0.19, "alignment": "straddling (type I), with the lower conduction edge in InGa₃N₄ and the higher valence edge in InGa₃N₄"}, "standard_errors": {}, "definitions": {"valence_offset_eV": "The film's valence edge less the substrate's.", "conduction_offset_eV": "The film's conduction edge less the substrate's.", "work_of_separation_J_per_m2": "The energy to part the interface into two relaxed slabs, with the film still strained.", "shortest_distance_across_A": "The shortest distance between an atom of the substrate and one of the film.", "interface_dipole_eV": "How far joining raises the film's levels against the substrate's, from where a common vacuum level puts them."}, "search": ["the learned potential PET-MAD, with D3's dispersion, relaxed 32 placings, and has a work of separation of 4.34 J/m² for this one", "AlGa₃N₄ ends, before relaxing and in one cell of its face, in AlGa₃N₄, AlGa₃N₄ at 1.6 Å", "InGa₃N₄ ends, before relaxing and in one cell of its face, in InGa₃N₄, InGa₃N₄ at 1.6 Å", "AlGa₃N₄'s indices are on its ordered cell's axes, and its (010) is the (11-20) face of its parent wurtzite", "InGa₃N₄'s indices are on its ordered cell's axes, and its (010) is the (11-20) face of its parent wurtzite"], "other_endings": [], "bonding": "shortest distance across 1.85 Å (N–Al, the film's atom first); contacts within 1.17 times their covalent radii and 0.7 Å of both atoms' shortest: N–Al 1.8 per nm² at 1.85 Å, N–Ga 5.3 per nm² at 1.93–1.97 Å, Ga–N 5.3 per nm² at 1.94–1.96 Å, In–N 1.8 per nm² at 2.10 Å", "structure": {"cell_A": [[5.475, 0.0, 0.0], [0.001, 10.274, 0.0], [0.0, 0.0, 56.0]], "symbols": "Ga Ga Ga Al N N N N Ga Ga Ga Al N N N N Ga Ga Ga Al N N N N Ga Ga Ga Al N N N N Ga Ga Ga Al N N N N Ga Ga Ga Al N N N N Ga Ga Ga Al N N N N Ga Ga Ga Al N N N N Ga Ga Ga Al N N N N Ga Ga Ga Al N N N N Ga Ga Ga Al N N N N Ga Ga Ga Al N N N N In Ga Ga Ga N N N N In Ga Ga Ga N N N N In Ga Ga Ga N N N N In Ga Ga Ga N N N N In Ga Ga Ga N N N N In Ga Ga Ga N N N N In Ga Ga Ga N N N N In Ga Ga Ga N N N N In Ga Ga Ga N N N N In Ga Ga Ga N N N N In Ga Ga Ga N N N N In Ga Ga Ga N N N N In Ga Ga Ga N N N N In Ga Ga Ga N N N N", "substrate_atoms": 96, "positions_from_the_learned_potential_A": [[2.54, 5.03, 7.71], [1.08, 2.45, 7.72], [2.56, 10.17, 7.71], [1.09, 7.61, 7.74], [2.76, 3.22, 7.57], [0.88, 0.65, 7.46], [2.71, 8.36, 7.51], [0.9, 5.85, 7.5], [5.45, 0.0, 9.03], [3.67, 7.72, 9.04], [5.46, 5.15, 9.03], [3.66, 2.59, 9.06], [0.04, 8.32, 9.09], [3.65, 5.78, 9.07], [5.44, 3.2, 9.08], [3.65, 0.69, 9.07], [2.73, 5.14, 10.68], [0.92, 2.58, 10.68], [2.74, 0.01, 10.68], [0.92, 7.72, 10.68], [2.78, 3.17, 10.67], [0.9, 0.63, 10.65], [2.71, 8.34, 10.66], [0.91, 5.81, 10.65], [5.48, 10.27, 12.24], [3.65, 7.72, 12.24], [0.01, 5.16, 12.24], [3.65, 2.59, 12.24], [0.04, 8.31, 12.24], [3.65, 5.77, 12.24], [5.44, 3.21, 12.24], [3.66, 0.69, 12.24], [2.74, 5.14, 13.82], [0.91, 2.58, 13.82], [2.75, 0.02, 13.82], [0.92, 7.72, 13.82], [2.78, 3.17, 13.82], [0.91, 0.64, 13.82], [2.7, 8.34, 13.82], [0.92, 5.83, 13.82], [5.48, 10.27, 15.4], [3.65, 7.72, 15.4], [0.01, 5.16, 15.4], [3.65, 2.59, 15.4], [0.04, 8.31, 15.4], [3.65, 5.77, 15.4], [5.44, 3.21, 15.4], [3.66, 0.69, 15.4], [2.74, 5.14, 16.98], [0.91, 2.58, 16.98], [2.75, 0.02, 16.98], [0.92, 7.72, 16.98], [2.78, 3.17, 16.98], [0.91, 0.64, 16.98], [2.7, 8.34, 16.98], [0.92, 5.83, 16.98], [5.48, 10.27, 18.56], [3.65, 7.72, 18.56], [0.01, 5.16, 18.56], [3.65, 2.59, 18.56], [0.04, 8.31, 18.56], [3.65, 5.77, 18.56], [5.44, 3.21, 18.56], [3.66, 0.69, 18.56], [2.74, 5.14, 20.15], [0.92, 2.59, 20.14], [2.75, 0.02, 20.14], [0.92, 7.72, 20.12], [2.78, 3.18, 20.13], [0.92, 0.64, 20.14], [2.7, 8.34, 20.13], [0.92, 5.82, 20.15], [0.0, 0.0, 21.72], [3.65, 7.73, 21.7], [0.01, 5.16, 21.73], [3.65, 2.59, 21.7], [0.03, 8.32, 21.67], [3.65, 5.78, 21.73], [5.44, 3.21, 21.71], [3.66, 0.69, 21.73], [2.74, 5.14, 23.32], [0.92, 2.59, 23.28], [2.74, 0.02, 23.31], [0.91, 7.72, 23.23], [2.78, 3.19, 23.26], [0.92, 0.66, 23.3], [2.69, 8.34, 23.28], [0.91, 5.82, 23.33], [5.47, 0.05, 24.88], [3.66, 7.73, 24.83], [5.47, 5.11, 24.9], [3.64, 2.58, 24.82], [5.45, 8.4, 24.68], [3.66, 5.79, 24.91], [5.43, 3.17, 24.88], [3.64, 0.69, 24.91], [3.68, 2.52, 48.4], [5.29, 10.17, 48.05], [3.89, 7.62, 48.09], [5.35, 4.98, 47.98], [3.55, 0.48, 48.29], [0.04, 8.4, 48.54], [3.68, 5.79, 48.18], [0.18, 3.21, 48.36], [0.95, 7.74, 46.76], [2.76, 5.17, 46.6], [0.91, 2.57, 46.68], [2.75, 10.27, 46.62], [0.91, 5.65, 46.54], [2.68, 3.27, 46.72], [0.89, 0.61, 46.61], [2.94, 8.34, 46.61], [3.62, 2.59, 44.99], [0.01, 0.03, 44.91], [3.7, 7.71, 44.93], [0.03, 5.09, 44.9], [3.61, 0.49, 44.93], [5.47, 8.41, 45.0], [3.66, 5.75, 44.92], [0.17, 3.16, 44.96], [0.91, 7.71, 43.27], [2.77, 5.18, 43.27], [0.94, 2.58, 43.27], [2.78, 10.23, 43.27], [0.89, 5.62, 43.27], [2.69, 3.29, 43.27], [0.93, 0.62, 43.27], [2.91, 8.31, 43.27], [3.64, 2.57, 41.59], [0.03, 0.05, 41.59], [3.68, 7.71, 41.59], [0.04, 5.09, 41.59], [3.62, 0.48, 41.59], [5.43, 8.43, 41.59], [3.66, 5.76, 41.59], [0.17, 3.17, 41.59], [0.91, 7.71, 39.91], [2.77, 5.18, 39.91], [0.94, 2.58, 39.91], [2.78, 10.23, 39.91], [0.89, 5.62, 39.91], [2.69, 3.29, 39.91], [0.93, 0.62, 39.91], [2.91, 8.31, 39.91], [3.64, 2.57, 38.23], [0.03, 0.05, 38.23], [3.68, 7.71, 38.23], [0.04, 5.09, 38.23], [3.62, 0.48, 38.23], [5.43, 8.43, 38.23], [3.66, 5.76, 38.23], [0.17, 3.17, 38.23], [0.91, 7.71, 36.55], [2.77, 5.18, 36.54], [0.94, 2.58, 36.54], [2.78, 10.23, 36.54], [0.89, 5.62, 36.54], [2.69, 3.29, 36.55], [0.93, 0.62, 36.54], [2.91, 8.31, 36.54], [3.64, 2.57, 34.86], [0.03, 0.05, 34.86], [3.68, 7.71, 34.86], [0.04, 5.09, 34.86], [3.62, 0.48, 34.86], [5.43, 8.43, 34.86], [3.66, 5.76, 34.86], [0.17, 3.17, 34.86], [0.91, 7.71, 33.18], [2.77, 5.18, 33.18], [0.94, 2.58, 33.18], [2.78, 10.23, 33.18], [0.89, 5.62, 33.18], [2.69, 3.29, 33.18], [0.93, 0.62, 33.18], [2.91, 8.31, 33.18], [3.64, 2.57, 31.5], [0.03, 0.05, 31.5], [3.68, 7.71, 31.5], [0.04, 5.09, 31.5], [3.62, 0.48, 31.5], [5.43, 8.43, 31.5], [3.66, 5.76, 31.5], [0.17, 3.17, 31.5], [0.91, 7.72, 29.81], [2.77, 5.18, 29.84], [0.95, 2.57, 29.82], [2.78, 10.23, 29.83], [0.89, 5.62, 29.84], [2.7, 3.28, 29.8], [0.93, 0.62, 29.84], [2.91, 8.31, 29.83], [3.64, 2.6, 28.08], [0.02, 0.05, 28.18], [3.68, 7.71, 28.15], [0.04, 5.09, 28.18], [3.63, 0.51, 28.19], [5.43, 8.42, 28.12], [3.66, 5.74, 28.17], [0.18, 3.17, 28.15], [0.91, 7.73, 26.42], [2.76, 5.14, 26.51], [0.93, 2.58, 26.46], [2.78, 0.0, 26.52], [0.9, 5.62, 26.54], [2.73, 3.22, 26.3], [0.92, 0.62, 26.52], [2.91, 8.36, 26.5]], "relaxed_positions_A": [[2.54, 5.03, 7.71], [1.08, 2.45, 7.72], [2.56, 10.17, 7.71], [1.09, 7.61, 7.74], [2.76, 3.22, 7.57], [0.88, 0.65, 7.46], [2.71, 8.36, 7.51], [0.9, 5.85, 7.5], [5.45, 0.0, 9.03], [3.67, 7.72, 9.04], [5.46, 5.15, 9.03], [3.66, 2.59, 9.06], [0.04, 8.32, 9.09], [3.65, 5.78, 9.07], [5.44, 3.2, 9.08], [3.65, 0.69, 9.07], [2.73, 5.14, 10.68], [0.92, 2.58, 10.68], [2.74, 0.01, 10.68], [0.92, 7.72, 10.68], [2.78, 3.17, 10.67], [0.9, 0.63, 10.65], [2.71, 8.34, 10.66], [0.91, 5.81, 10.65], [5.48, 10.27, 12.24], [3.65, 7.72, 12.24], [0.01, 5.16, 12.24], [3.65, 2.59, 12.24], [0.04, 8.31, 12.24], [3.65, 5.77, 12.24], [5.44, 3.21, 12.24], [3.66, 0.69, 12.24], [2.74, 5.14, 13.82], [0.91, 2.58, 13.82], [2.75, 0.02, 13.82], [0.92, 7.72, 13.82], [2.78, 3.17, 13.82], [0.91, 0.64, 13.82], [2.7, 8.34, 13.82], [0.92, 5.83, 13.82], [5.48, 10.27, 15.4], [3.65, 7.72, 15.4], [0.01, 5.16, 15.4], [3.65, 2.59, 15.4], [0.04, 8.31, 15.4], [3.65, 5.77, 15.4], [5.44, 3.21, 15.4], [3.66, 0.69, 15.4], [2.74, 5.14, 16.98], [0.91, 2.58, 16.98], [2.75, 0.02, 16.98], [0.92, 7.72, 16.98], [2.78, 3.17, 16.98], [0.91, 0.64, 16.98], [2.7, 8.34, 16.98], [0.92, 5.83, 16.98], [5.48, 10.27, 18.56], [3.65, 7.72, 18.56], [0.01, 5.16, 18.56], [3.65, 2.59, 18.56], [0.04, 8.31, 18.56], [3.65, 5.77, 18.56], [5.44, 3.21, 18.56], [3.66, 0.69, 18.56], [2.74, 5.14, 20.15], [0.92, 2.58, 20.14], [2.75, 0.02, 20.15], [0.92, 7.72, 20.12], [2.78, 3.18, 20.13], [0.91, 0.64, 20.14], [2.7, 8.35, 20.13], [0.92, 5.82, 20.15], [0.0, 0.0, 21.73], [3.65, 7.72, 21.71], [0.01, 5.16, 21.73], [3.65, 2.59, 21.71], [0.03, 8.32, 21.67], [3.65, 5.78, 21.73], [5.44, 3.21, 21.72], [3.66, 0.68, 21.73], [2.74, 5.14, 23.32], [0.92, 2.59, 23.29], [2.74, 0.02, 23.32], [0.91, 7.72, 23.23], [2.77, 3.19, 23.26], [0.92, 0.66, 23.3], [2.68, 8.34, 23.28], [0.91, 5.82, 23.33], [5.47, 0.05, 24.89], [3.66, 7.72, 24.84], [5.47, 5.11, 24.91], [3.64, 2.58, 24.83], [5.44, 8.4, 24.68], [3.65, 5.79, 24.91], [5.43, 3.17, 24.88], [3.64, 0.69, 24.92], [3.68, 2.51, 48.41], [5.29, 10.17, 48.06], [3.89, 7.62, 48.1], [5.34, 4.98, 48.0], [3.55, 0.48, 48.31], [0.04, 8.4, 48.56], [3.68, 5.79, 48.19], [0.17, 3.21, 48.38], [0.95, 7.73, 46.77], [2.76, 5.17, 46.62], [0.91, 2.57, 46.69], [2.75, 10.26, 46.64], [0.91, 5.65, 46.56], [2.68, 3.27, 46.74], [0.89, 0.61, 46.62], [2.93, 8.34, 46.62], [3.62, 2.58, 45.0], [0.01, 0.03, 44.93], [3.7, 7.7, 44.94], [0.03, 5.08, 44.92], [3.61, 0.49, 44.94], [5.46, 8.4, 45.02], [3.66, 5.74, 44.94], [0.17, 3.16, 44.97], [0.9, 7.7, 43.29], [2.77, 5.18, 43.28], [0.94, 2.57, 43.28], [2.78, 10.22, 43.28], [0.89, 5.61, 43.28], [2.69, 3.29, 43.28], [0.93, 0.62, 43.28], [2.91, 8.3, 43.28], [3.64, 2.57, 41.6], [0.03, 0.04, 41.6], [3.68, 7.71, 41.6], [0.04, 5.08, 41.6], [3.62, 0.48, 41.6], [5.43, 8.42, 41.6], [3.66, 5.75, 41.6], [0.17, 3.16, 41.6], [0.9, 7.7, 39.92], [2.77, 5.18, 39.92], [0.94, 2.57, 39.92], [2.78, 10.22, 39.92], [0.89, 5.61, 39.92], [2.69, 3.29, 39.92], [0.93, 0.62, 39.92], [2.91, 8.3, 39.92], [3.64, 2.57, 38.24], [0.03, 0.04, 38.24], [3.68, 7.71, 38.24], [0.04, 5.08, 38.24], [3.62, 0.48, 38.24], [5.43, 8.42, 38.24], [3.66, 5.75, 38.24], [0.17, 3.16, 38.24], [0.9, 7.7, 36.56], [2.77, 5.18, 36.56], [0.94, 2.57, 36.56], [2.78, 10.22, 36.56], [0.89, 5.61, 36.56], [2.69, 3.29, 36.56], [0.93, 0.62, 36.56], [2.91, 8.3, 36.56], [3.64, 2.57, 34.88], [0.03, 0.04, 34.88], [3.68, 7.71, 34.88], [0.04, 5.08, 34.88], [3.62, 0.48, 34.88], [5.43, 8.42, 34.88], [3.66, 5.75, 34.88], [0.17, 3.16, 34.88], [0.9, 7.7, 33.2], [2.77, 5.18, 33.2], [0.94, 2.57, 33.2], [2.78, 10.22, 33.2], [0.89, 5.61, 33.2], [2.69, 3.29, 33.2], [0.93, 0.62, 33.2], [2.91, 8.3, 33.2], [3.64, 2.57, 31.51], [0.03, 0.04, 31.51], [3.68, 7.71, 31.51], [0.04, 5.08, 31.51], [3.62, 0.48, 31.51], [5.43, 8.42, 31.51], [3.66, 5.75, 31.51], [0.17, 3.16, 31.51], [0.9, 7.72, 29.82], [2.77, 5.18, 29.85], [0.94, 2.57, 29.84], [2.78, 10.23, 29.85], [0.89, 5.62, 29.85], [2.7, 3.28, 29.81], [0.92, 0.61, 29.85], [2.91, 8.3, 29.84], [3.63, 2.6, 28.09], [0.02, 0.04, 28.19], [3.68, 7.71, 28.16], [0.04, 5.09, 28.19], [3.62, 0.51, 28.2], [5.43, 8.42, 28.13], [3.66, 5.74, 28.18], [0.18, 3.17, 28.16], [0.91, 7.73, 26.43], [2.76, 5.14, 26.52], [0.92, 2.57, 26.47], [2.78, 0.0, 26.53], [0.9, 5.62, 26.54], [2.73, 3.22, 26.3], [0.91, 0.61, 26.53], [2.91, 8.36, 26.5]], "largest_force_eV_per_A": 0.033}, "run_times": ["structure search with the learned potential PET-MAD and D3 (208 atoms): 376 s on 16 vCPUs (Intel Xeon).", "r²SCAN+rVV10 potentials and edges of a bulk crystal in our DFT code, 2 runs (8 atoms): 8 to 13 s each on 16 vCPUs (AMD EPYC, Intel Xeon).", "HSE06 band edges of a bulk crystal in our DFT code, 2 runs (8 atoms): 9 to 14 s each on 16 vCPUs (Intel Xeon).", "r²SCAN+rVV10 relaxation of a slab in our DFT code, 3 runs (96 to 208 atoms): 68 to 375 s each on 16 vCPUs (AMD EPYC).", "r²SCAN+rVV10 single point of a slab in our DFT code, 3 runs (96 to 208 atoms): 28 to 191 s each on 16 vCPUs (AMD EPYC)."]}